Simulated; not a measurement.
{"property": "how strain changes a point defect's energies", "host": "wurtzite AlN", "formula": "AlN", "defect": "Sc on a site of Al paired with a vacancy of N", "symbol": "Sc_Al–v_N", "method": "Plane-wave PAW DFT, in a supercell of 300 sites with one k-point at Γ, Gaussian smearing of 0.01 eV and no symmetry, at 0 K and without vibrations, dispersion or spin–orbit coupling. Each charge starts from its own lowest site, structure and spin, which a search of many sites, rebonded shapes and random moves had found in r²SCAN and HSE06, without strain and with an older build. HSE06 relaxed the atoms to 0.005 eV/Å without strain, and to 0.01 at each strain of the series. DD-r²SCAN and r²SCAN each moved the atoms again, without strain. Each method has its own lattice and elastic constants, and its cutoff's middle is 510 eV in HSE06, 570 eV in DD-r²SCAN and 570 eV in r²SCAN. DD-r²SCAN is a dielectric-dependent global hybrid on r²SCAN, whose 23.6% of exact exchange is the inverse of r²SCAN's optical permittivity. G₀W₀ gives only the slope of the host's gap, on r²SCAN's orbitals and lattice and among 6×6×2 k-points, and warned that its gap or screening isn't converged. Each relaxed cell was searched for lower electronic states, with an open shell's net spin held. A strained one starts from the unstrained structure and magnetic order, so another form may come lower under strain. Dipoles come from the stress less the perfect supercell's, averaged over the defect's own symmetry. Charged formation energies have Kumagai and Oba's correction, with r²SCAN's static permittivity and its slope in the strain. Their dipoles take the band edge's own slope, in place of the program's estimated offset.", "known_error": "Against measurements, and as a share of their mean size, HSE06 missed the volumes of 12 dopants in Si, Ge, GaAs and diamond by 20% on average, the pressure shifts of 16 levels in Si, Ge, GaAs and InP by 19%, and the traceless dipoles of 6 defects in Si and diamond by 26%, with every clear sign right. Most of those levels' shifts are largely the band's own. No other host was checked, and so no oxide or nitride.", "definitions": "Strain and stress are positive in tension. The conventional cell's a lies along x and its b in the plane of x and y, and tensors are listed as xx, yy, zz, yz, xz and xy. The elastic dipole is minus the formation energy's slope in the strain, with the atoms' chemical potentials fixed. The relaxation volume is that energy's slope in the pressure, where 1 Å³ is 6.24 meV/GPa. It's the crystal's change of volume at a fixed number of sites. An atom's listed neighbours are only its nearest, and may leave out bonds that are over about a tenth longer. So these volumes and the series leave out the new site that a vacancy's atom may take elsewhere, which its formation volume and enthalpy would include. A charged defect's values depend on where its electrons go, and have the Fermi level tied to the valence band's top unless they name the conduction band. Where a strain splits either edge, dipoles and slopes take its mean, while the series takes the highest valence state and the lowest conduction one. Under biaxial strain the crystal is a film on the named plane with a free face, and under uniaxial stress a bar along the named direction with free sides, both by linear elasticity. Slopes are for the printed orientation under each equivalent plane or direction. The series takes at each sign the one that lowers the energy most, as if the defect could turn. Each charge is oriented and turned by itself, so the difference of two charges' printed slopes needn't be a level's. The values hold only for the printed form and its copies under the host's symmetry. Any form on an unlike site or along an unlike bond (basal instead of along c, or the reverse) wasn't strained, though it can lie close in energy and have slopes of the other sign.", "notes": ["By the search it can also take the charge -2, +2 and +3, at which it wasn't strained."], "host_crystal": {"space_group": "P6_3mc", "a_b_c_Å": {"HSE06": [3.105, 3.105, 4.968], "DD-r²SCAN": [3.094, 3.094, 4.951], "r²SCAN": [3.107, 3.107, 4.979]}, "volume_per_atom_Å3": {"HSE06": 10.37, "DD-r²SCAN": 10.26, "r²SCAN": 10.41}, "bulk_modulus_GPa": {"HSE06": 212, "DD-r²SCAN": 220, "r²SCAN": 210}, "elastic_constants_in_HSE06_GPa": {"C11": 406, "C12": 140, "C13": 110, "C33": 381, "C44": 123, "C66": 133}, "band_gap_eV": {"HSE06": 5.62, "DD-r²SCAN": 6.79, "r²SCAN": 4.91}, "gap_under_pressure_meV_per_GPa": {"HSE06": 43.7, "DD-r²SCAN": 43.8, "r²SCAN": 42.1, "G₀W₀": 47.5}, "dipole_to_add_per_unit_charge_for_the_conduction_band_in_HSE06_eV": [12.2, 12.2, 4.4, 0.0, 0.0, 0.0]}, "states": [{"charge": 1, "net_spin_μB": 0, "structure_in_HSE06": {"point_group_within_0.1_Å": "m", "in_words": "One Sc has 3 N at 2.01 to 2.06 Å, and lies on a site of Al, which in the perfect crystal has 4 neighbours at a mean 1.89 Å. A site of N, which in the perfect crystal has 4 neighbours at a mean 1.89 Å, is empty, with 1 Sc at 1.80 Å and 3 Al at 1.95 to 2.01 Å from its middle.", "nearest_atoms_Å": ["Sc 0.00 -0.87 0.24", "Al -1.59 1.83 0.35", "Al 1.59 1.83 0.35", "N 1.66 -1.89 -0.27", "N -1.66 -1.89 -0.27", "Al 0.00 0.93 -2.25", "N 0.00 -0.92 2.30"]}, "elastic_dipole_eV": {"HSE06": [3.1, 6.3, 8.0, -1.1, 0.0, 0.0], "DD-r²SCAN": [3.5, 6.7, 8.3, -1.1, 0.0, 0.0], "r²SCAN": [3.1, 6.4, 8.3, -1.1, 0.0, 0.0]}, "relaxation_volume_Å3": {"HSE06": 4.5, "DD-r²SCAN": 4.6, "r²SCAN": 4.6}, "relaxation_volume_with_the_Fermi_level_at_the_conduction_band_Å3": {"HSE06": 11.5, "DD-r²SCAN": 11.6, "r²SCAN": 11.4}, "slopes_of_the_formation_energy": {"meV_per_%_of_biaxial_strain": {"(0 0 1)": {"HSE06": -48, "DD-r²SCAN": -56, "r²SCAN": -49}}, "meV_per_%_of_strain_under_uniaxial_stress": {"[1 0 0]": {"HSE06": 4, "DD-r²SCAN": 1, "r²SCAN": 4}, "[1 1 0], [0 1 0]": {"HSE06": -27, "DD-r²SCAN": -30, "r²SCAN": -28}}}}, {"charge": 0, "net_spin_μB": 1, "structure_in_HSE06": {"point_group_within_0.04_Å": "m", "in_words": "One Sc has 3 N at 2.07 to 2.08 Å and 3 Al at 2.92 to 2.99 Å, and lies 0.17 Å from a site of Al, which in the perfect crystal has 4 neighbours at a mean 1.89 Å. A site of N, which in the perfect crystal has 4 neighbours at a mean 1.89 Å, is empty, with 1 Sc at 1.72 Å and 3 Al at 1.88 to 1.90 Å from its middle. The largest moments, in μB, are 0.34 on Sc, 0.13 on Al and 0.13 on Al.", "nearest_atoms_Å": ["Sc -0.72 0.41 0.24", "Al 0.77 -0.45 -2.12", "Al 0.67 -2.23 0.30", "Al 2.27 0.54 0.30", "N -0.83 2.42 -0.27", "N -2.51 -0.48 -0.27", "N -0.83 0.48 2.32"]}, "Bader_charges_and_volumes_in_HSE06": "Sc +1.71 e and 10.3 Å³", "elastic_dipole_eV": {"HSE06": [7.6, 10.5, 1.3, 0.8, -1.4, 2.5], "DD-r²SCAN": [8.1, 11.1, 1.5, 0.8, -1.4, 2.7], "r²SCAN": [7.5, 10.5, 1.4, 0.8, -1.4, 2.5]}, "relaxation_volume_Å3": {"HSE06": 4.6, "DD-r²SCAN": 4.8, "r²SCAN": 4.7}, "slopes_of_the_formation_energy": {"meV_per_%_of_biaxial_strain": {"(0 0 1)": {"HSE06": -173, "DD-r²SCAN": -183, "r²SCAN": -172}}, "meV_per_%_of_strain_under_uniaxial_stress": {"[1 0 0], [0 1 0]": {"HSE06": -43, "DD-r²SCAN": -45, "r²SCAN": -43}, "[1 1 0]": {"HSE06": -98, "DD-r²SCAN": -105, "r²SCAN": -99}}}}, {"charge": -1, "net_spin_μB": 2, "structure_in_HSE06": {"point_group_within_0.04_Å": "m", "in_words": "One Sc has 3 N at 2.10 to 2.15 Å, 3 Al at 2.82 to 2.87 Å and 1 Al at 3.05 Å, and lies 0.25 Å from a site of Al, which in the perfect crystal has 4 neighbours at a mean 1.89 Å. A site of N, which in the perfect crystal has 4 neighbours at a mean 1.89 Å, is empty, with 1 Sc at 1.65 Å and 3 Al at 1.83 to 1.87 Å from its middle. The largest moments, in μB, are 0.63 on Sc, 0.21 on Al, 0.21 on Al and 0.21 on Al.", "nearest_atoms_Å": ["Sc -0.69 0.40 0.23", "Al 0.66 -2.13 0.37", "Al 2.18 0.49 0.37", "Al 0.69 -0.40 -2.10", "N -0.86 2.44 -0.27", "N -2.54 -0.47 -0.27", "N -0.86 0.50 2.36", "Al 0.70 -0.41 2.82"]}, "Bader_charges_and_volumes_in_HSE06": "Sc +1.58 e and 10.5 Å³", "elastic_dipole_eV": {"HSE06": [11.0, 13.2, 1.3, -0.6, 1.1, 1.9], "DD-r²SCAN": [11.7, 14.0, 1.4, -0.7, 1.2, 2.0], "r²SCAN": [10.9, 13.1, 0.7, -0.6, 1.1, 1.9]}, "relaxation_volume_Å3": {"HSE06": 6.1, "DD-r²SCAN": 6.2, "r²SCAN": 6.0}, "relaxation_volume_with_the_Fermi_level_at_the_conduction_band_Å3": {"HSE06": -0.9, "DD-r²SCAN": -0.8, "r²SCAN": -0.8}, "slopes_of_the_formation_energy": {"meV_per_%_of_biaxial_strain": {"(0 0 1)": {"HSE06": -234, "DD-r²SCAN": -249, "r²SCAN": -237}}, "meV_per_%_of_strain_under_uniaxial_stress": {"[1 0 0], [0 1 0]": {"HSE06": -69, "DD-r²SCAN": -74, "r²SCAN": -70}, "[1 1 0]": {"HSE06": -112, "DD-r²SCAN": -119, "r²SCAN": -113}}}}], "levels": [{"transition": "(+1/0)", "above_the_valence_band_eV": {"HSE06": 3.63, "DD-r²SCAN": 4.11, "r²SCAN": 3.04}, "growth_of_its_distance_from_the_valence_band_meV_per_GPa": {"HSE06": 1, "DD-r²SCAN": 1, "r²SCAN": 0}, "growth_of_its_distance_from_the_conduction_band_meV_per_GPa": {"HSE06": 43, "DD-r²SCAN": 43, "r²SCAN": 42}}, {"transition": "(0/-1)", "above_the_valence_band_eV": {"HSE06": 4.23, "DD-r²SCAN": 4.74, "r²SCAN": 3.61}, "growth_of_its_distance_from_the_valence_band_meV_per_GPa": {"HSE06": 9, "DD-r²SCAN": 9, "r²SCAN": 8}, "growth_of_its_distance_from_the_conduction_band_meV_per_GPa": {"HSE06": 35, "DD-r²SCAN": 35, "r²SCAN": 34}}], "agreement_of_the_methods": "Each of the defect's volumes and slopes has 3 methods. Of the 16 that aren't close to zero, they agree on every sign, and their range is a median 6% of the largest size. They agree on the order of the charges' volumes.", "series_in_HSE06": {"hydrostatic_pressure": {"volume_change_%": [-1.5, 0.0, 1.5], "pressure_GPa": [3.27, 0.0, -3.08], "band_gap_eV": [5.761, 5.623, 5.485], "charge_+1": {"change_in_formation_energy_meV": [86, 0, -92], "the_same_at_the_conduction_band_meV": [224, 0, -230], "mean_distance_from_Sc_to_its_3_nearest_N_Å": [2.019, 2.027, 2.035], "mean_distance_from_an_empty_site_of_N_to_its_neighbours_Å": [1.906, 1.926, 1.947]}, "charge_0": {"change_in_formation_energy_meV": [88, 0, -95], "mean_distance_from_Sc_to_its_3_nearest_N_Å": [2.065, 2.075, 2.084], "mean_distance_from_an_empty_site_of_N_to_its_neighbours_Å": [1.834, 1.852, 1.869]}, "charge_-1": {"change_in_formation_energy_meV": [116, 0, -123], "mean_distance_from_Sc_to_its_3_nearest_N_Å": [2.109, 2.119, 2.13], "mean_distance_from_an_empty_site_of_N_to_its_neighbours_Å": [1.782, 1.797, 1.813]}, "(+1/0)_above_the_valence_band_eV": [3.628, 3.625, 3.623], "(0/-1)_above_the_valence_band_eV": [4.261, 4.233, 4.204]}, "biaxial_strain_on_(0 0 1)": {"strain_%": [-2.0, -1.0, 0.0, 1.0, 2.0], "stress_GPa": [-10.51, -5.05, 0.0, 4.65, 8.92], "volume_change_per_unit_strain": 1.42, "band_gap_eV": [6.014, 5.84, 5.623, 5.405, 5.189], "rise_of_the_valence_top_beyond_its_mean_slope_meV": [28, -2, 0, -4, -15], "charge_+1": {"change_in_formation_energy_meV": [83, 36, 0, -61, -146], "the_same_at_the_conduction_band_meV": [474, 253, 0, -278, -579], "mean_distance_from_Sc_to_its_3_nearest_N_Å": [2.009, 2.018, 2.027, 2.036, 2.045], "mean_distance_from_an_empty_site_of_N_to_its_neighbours_Å": [1.893, 1.909, 1.926, 1.945, 1.963]}, "charge_0": {"change_in_formation_energy_meV": [318, 166, 0, -178, -368], "mean_distance_from_Sc_to_its_3_nearest_N_Å": [2.056, 2.065, 2.075, 2.085, 2.094], "mean_distance_from_an_empty_site_of_N_to_its_neighbours_Å": [1.824, 1.837, 1.852, 1.867, 1.882]}, "charge_-1": {"change_in_formation_energy_meV": [406, 228, 0, -238, -484], "mean_distance_from_Sc_to_its_3_nearest_N_Å": [2.093, 2.106, 2.119, 2.133, 2.148], "mean_distance_from_an_empty_site_of_N_to_its_neighbours_Å": [1.774, 1.785, 1.797, 1.811, 1.825]}, "(+1/0)_above_the_valence_band_eV": [3.86, 3.756, 3.625, 3.507, 3.403], "(0/-1)_above_the_valence_band_eV": [4.321, 4.295, 4.233, 4.173, 4.117]}, "uniaxial_stress_along_[1 0 0]_unless_another_is_named": {"strain_%": [-1.0, 0.0, 1.0], "stress_GPa": [-3.53, 0.0, 3.35], "volume_change_per_unit_strain": 0.51, "band_gap_eV": [5.698, 5.623, 5.544], "charge_+1": {"direction": ["[1 0 0]", null, "[1 1 0]"], "change_in_formation_energy_meV": [-10, 0, -31], "the_same_at_the_conduction_band_meV": [65, 0, -110], "mean_distance_from_Sc_to_its_3_nearest_N_Å": [2.023, 2.027, 2.03], "mean_distance_from_an_empty_site_of_N_to_its_neighbours_Å": [1.917, 1.926, 1.931]}, "charge_0": {"direction": ["[1 0 0]", null, "[1 1 0]"], "change_in_formation_energy_meV": [40, 0, -101], "mean_distance_from_Sc_to_its_3_nearest_N_Å": [2.071, 2.075, 2.079], "mean_distance_from_an_empty_site_of_N_to_its_neighbours_Å": [1.847, 1.852, 1.859]}, "charge_-1": {"direction": ["[1 0 0]", null, "[1 1 0]"], "change_in_formation_energy_meV": [66, 0, -115], "mean_distance_from_Sc_to_its_3_nearest_N_Å": [2.115, 2.119, 2.125], "mean_distance_from_an_empty_site_of_N_to_its_neighbours_Å": [1.794, 1.797, 1.805]}, "(+1/0)_above_the_valence_band_eV": [3.675, 3.625, 3.555], "(0/-1)_above_the_valence_band_eV": [4.259, 4.233, 4.22]}}, "run_times": ["HSE06 relaxation and search for lower states of the perfect supercell, in the DFT code (300 atoms): 30 s on one H100.", "HSE06 relaxation and search for lower states, in the DFT code, 3 runs (299 atoms): 30 to 33 s each on one H100.", "HSE06 relaxations and searches for lower states under strain of the perfect supercell, in the DFT code, 4 runs (300 atoms): 50 to 97 s each on one H200.", "HSE06 relaxations and searches for lower states under strain, in the DFT code, 3 runs (299 atoms): 181 to 225 s each on one H100.", "DD-r²SCAN relaxation and search for lower states of the perfect supercell, in the DFT code (300 atoms): 43 s on one H200.", "DD-r²SCAN relaxation and search for lower states, in the DFT code, 3 runs (299 atoms): 44 to 61 s each on one H100.", "r²SCAN relaxation and search for lower states of the perfect supercell, in the DFT code (300 atoms): 66 s on 16 vCPUs (AMD EPYC).", "r²SCAN relaxation and search for lower states, in the DFT code, 3 runs (299 atoms): 211 to 241 s each on 16 vCPUs (AMD EPYC 9755, Intel Xeon 6975P-C)."]}